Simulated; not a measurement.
{"series": "Adsorption of Ru(EtCp)2 on NHx-ended nitrides", "what_changes": "the nitride", "about": "These values are gathered from the members' own records, and the series may have further members that aren't given here. A pair of members is compared in the methods that have both. The methods disagree on it if two put it in opposite orders, each by more than any stated margin, and it's otherwise too close to tell if one is within that margin. Signs are counted likewise. A percentage is null where the mean size is within the margin. Agreement between methods doesn't show that they're right.", "quantities": [{"quantity": "adsorption energy, in eV", "methods_and_checks": ["Plane-wave PAW DFT, with one adsorbate in a periodic slab's cell. A learned potential proposed the poses, r²SCAN+rVV10 relaxed the best, and the other functionals took its lowest structure, which they relaxed again on metals and left as it was elsewhere, so another form may be lower in them. Each value is for the lowest structure found in which the adsorbate stays whole, counted from the clean slab and the free adsorbate, and is negative for binding. A member that reacted in every start, or in effect in its lowest structure, is missing. Reactions weren't searched for and no barrier was calculated, so a member with no remark on a lower product may be only metastable too. Members can also differ in their cell, as each one's coverage shows, and unlike surfaces in their slab's thickness and in how fully they're ended."], "members": [{"member": "AlN(0001), with NH₂ on three in four of the top Al atoms and NH₃ on the rest", "note": "1.0 per nm²; no bond to the surface; without the slab its periodic images attract it by 0.07 eV in r²SCAN+rVV10; its class is unchecked against measurements", "r²SCAN+rVV10": -0.82, "rev-vdW-DF2": -0.71, "RPBE-D3": -0.83, "HSE06-D3": -0.85, "ωB97M-V": -0.94}, {"member": "β-Si₃N₄(0001) with 6.0 NH₂ and 6.0 NH per nm²", "note": "0.7 per nm²; no bond to the surface; its class is unchecked against measurements", "r²SCAN+rVV10": -0.78, "rev-vdW-DF2": -0.68, "RPBE-D3": -0.8, "HSE06-D3": -0.88, "ωB97M-V": -0.85}, {"member": "TiN(111), with a full layer of NH in the places of the next N", "note": "0.7 per nm²; no bond to the surface; its class is unchecked against measurements", "r²SCAN+rVV10": -0.93, "rev-vdW-DF2": -0.8, "vdW-DF2": -0.83}, {"member": "GaN(0001), with NH₂ on three in four of the top Ga atoms and NH₃ on the rest", "note": "1.0 per nm²; no bond to the surface; its class is unchecked against measurements", "r²SCAN+rVV10": -0.78, "rev-vdW-DF2": -0.69, "RPBE-D3": -0.75, "HSE06-D3": -0.84, "ωB97M-V": -0.85}, {"member": "θ-TaN(0001), with a full layer of NH in the places of the next N", "note": "1.1 per nm²; no bond to the surface; without the slab its periodic images attract it by 0.13 eV in r²SCAN+rVV10; its class is unchecked against measurements", "r²SCAN+rVV10": -1.05, "rev-vdW-DF2": -0.89, "vdW-DF2": -0.95}], "agreement": {"margin": 0.05, "all methods": {"on_each_member's_sign": {"agree": 5, "disagree": 0}, "on_each_pair's_order": {"agree": 7, "disagree": 0, "too_close_to_tell": 3}}, "rev-vdW-DF2 against r²SCAN+rVV10": {"on_each_member's_sign": {"agree": 5, "disagree": 0}, "on_each_pair's_order": {"agree": 7, "disagree": 0, "too_close_to_tell": 3}, "mean_difference": 0.118, "mean_absolute_difference_as_percent_of_the_mean_size": 13.5, "mean_absolute_difference_in_changes_between_members_as_percent_of_their_mean_size": 24.6}, "RPBE-D3 against r²SCAN+rVV10": {"on_each_member's_sign": {"agree": 3, "disagree": 0}, "on_each_pair's_order": {"agree": 0, "disagree": 0, "too_close_to_tell": 3}, "mean_difference": 0.0, "mean_absolute_difference_as_percent_of_the_mean_size": 2.5, "mean_absolute_difference_in_changes_between_members_as_percent_of_their_mean_size": null}, "HSE06-D3 against r²SCAN+rVV10": {"on_each_member's_sign": {"agree": 3, "disagree": 0}, "on_each_pair's_order": {"agree": 0, "disagree": 0, "too_close_to_tell": 3}, "mean_difference": -0.0633, "mean_absolute_difference_as_percent_of_the_mean_size": 8.0, "mean_absolute_difference_in_changes_between_members_as_percent_of_their_mean_size": null}, "ωB97M-V against r²SCAN+rVV10": {"on_each_member's_sign": {"agree": 3, "disagree": 0}, "on_each_pair's_order": {"agree": 0, "disagree": 0, "too_close_to_tell": 3}, "mean_difference": -0.0867, "mean_absolute_difference_as_percent_of_the_mean_size": 10.9, "mean_absolute_difference_in_changes_between_members_as_percent_of_their_mean_size": null}, "vdW-DF2 against r²SCAN+rVV10": {"on_each_member's_sign": {"agree": 2, "disagree": 0}, "on_each_pair's_order": {"agree": 1, "disagree": 0}, "mean_difference": 0.1, "mean_absolute_difference_as_percent_of_the_mean_size": 10.1, "mean_absolute_difference_in_changes_between_members_as_percent_of_their_mean_size": 0.0}}}]}